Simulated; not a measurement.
{"formula": "SbB2O4F", "space_group": "P3_2", "property": "surface energy and band edges", "of": {"face": "(0 0 0 1)", "terminations": ["OF, with B at 0.69 Å beneath it as cut", "O, with O at 0.14 Å, O at 0.28 Å and SbB at 0.46 Å beneath it as cut"]}, "method": {"name": "r²SCAN on a slab", "program": "dft"}, "notes": ["The slab's two sides differ, so its energy and stress are their means, and any pair of numbers is in the order of the terminations.", "The slab is bare and stoichiometric. A learned potential (PET-OMat) chose its cut.", "The values leave out spin–orbit coupling.", "The remaining notes are on the crystal's structure and ground state.", "The gap in r²SCAN is typically 20 to 30% too narrow, by our tests.", "With spin–orbit coupling a gap in r²SCAN is usually too narrow, so it needn't be nearer the real one than the gap without."], "caution": "Some of these results are doubtful; see the notes after them.", "structure": {"cell": {"a": 6.771, "c": 6.382}, "sites": [["Sb", "3a", 0.0338, 0.2754, 0], ["B", "3a", 0.0331, 0.3039, 0.4401], ["B", "3a", 0.5434, 0.3077, 0.993], ["O", "3a", 0.0711, 0.9003, 0.6349], ["O", "3a", 0.3132, 0.1435, 0.9247], ["O", "3a", 0.4546, 0.0521, 0.6129], ["O", "3a", 0.5547, 0.2884, 0.2202], ["F", "3a", 0.2252, 0.4737, 0.5441]], "relaxed_in": "r²SCAN", "starting_structure": "a guess, made by putting other elements into another crystal's structure, and relaxing or resizing it with learned potentials", "slab": {"atoms": 72, "thickness_A": 19.1, "surface_cell": {"a": 6.77, "b": 6.77, "gamma": 120.0}}}, "values": {"mean_surface_energy_J_per_m2": null, "ionisation_energy_eV": null, "electron_affinity_eV": null}, "ground_state": {"method": "r²SCAN", "program": "dft", "energy_above_hull_meV_per_atom": 8, "magnetic_order": "none"}, "notes_on_the_results": {"notes": ["As cut, the slab has an electric field inside, from a polar cut or from charge that passes between its sides, and it wasn't relaxed. Another termination of this face needn't have one. Such a field tilts a slab's levels, and makes its energy depend on its thickness. So its figures are unreliable, and none is given as a value.", "The cut breaks 7.6 Sb–O (2.17 to 2.27 Å) and 5.0 B–O (1.45 to 1.47 Å) bonds per nm², besides 2.5 Sb–O (2.81 Å) contacts, for the two new faces together."], "on_the_method": {"known_error": "None applies, since it gives no value."}}, "run_times": {"this_property": ["The learned potential PET-OMat, first guess at the structure, which DFT may not use (24 atoms): 10 s on 4 vCPUs (AMD EPYC).", "The learned potential PET-OMat, screening and relaxations of candidate slabs, 5 runs: from 2.8 min (at most 128 atoms, 1 face) to 12 min (at most 128 atoms, 12 faces) on 16 vCPUs (AMD EPYC), summing to 28 min.", "r²SCAN single point, 17 runs: from 12 s (96 atoms, 4 k-points, cell with vacuum) to 7.4 min (120 atoms, 48 k-points, cell with vacuum) on 16 vCPUs, summing to 32 min.", "r²SCAN single point, 5 runs: from 15 s (24 atoms, 36 k-points) to 43 s (48 atoms, 4 k-points, cell with vacuum) on 4 vCPUs (Intel Xeon), summing to 2.8 min.", "r²SCAN relaxation in a fixed cell, 4 runs (cell with vacuum): from 35 s (48 atoms, 9 k-points, 6 steps) to 3.9 min (144 atoms, 6 k-points, 8 steps) on 16 vCPUs (Intel Xeon), summing to 8.7 min.", "r²SCAN single point with band energies, 2 runs (cell with vacuum): 2.0 min (72 atoms, 12 k-points, bands at 20 k-points) and 5.4 min (144 atoms, 8 k-points, bands at 17 k-points) on 16 vCPUs (Intel Xeon).", "r²SCAN single point with band energies, 2 runs (24 atoms, bands at 1 k-point): 11 s (3×3×3 k-mesh) and 12 s (36 k-points) on 4 vCPUs (Intel Xeon).", "HSE06 single point with band energies (24 atoms, 3×3×3 k-mesh, bands at 3 k-points): 15 s on 16 vCPUs (AMD EPYC).", "HSE06 single point, 2 runs (4 k-points, cell with vacuum): 67 s (96 atoms) and 68 s (48 atoms) on 16 vCPUs.", "Together these used 21 vCPU-hours.", "These runs were for 5 cuts of its faces together."]}}